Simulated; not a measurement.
{"title": "Ordered monolayers of R–COOH (R = benzyl) on bare Ag(111)", "method": "Plane-wave PAW DFT in VASP 6.6.1, at 0 K with no vibrations. rev-vdW-DF2 relaxed the structures, and r²SCAN+rVV10, optB88-vdW and BEEF-vdW are single points on those. The three vdW-DFs use VASP's recommended PAW datasets at 500 eV, and r²SCAN+rVV10 harder ones at 600 eV. The single points have real-space projectors, a dipole correction and on a metal a finer mesh of k-points than the relaxations. Smearing is Gaussian, of 0.15 eV on a metal and otherwise 0.03, and energies are extrapolated to none. At each density, rigid molecules with extended chains were packed from random starts, the learned potential PET-MAD-S with D3 relaxed and varied the best of those, and DFT relaxed the lowest few. The free molecule is the lowest of up to four conformers, with its chain extended.", "known_errors": "This kind of calculation missed our marks against measured monolayers, each of which was compared at its measured density, or else at the one with the lowest energy per molecule. For 33 layers the change of work function was off by 0.5 to 0.6 eV (69 to 87%, by the functional), mostly too negative, which is about as poor as guessing one value. Only 8 of those were measured from a clean face, and there rev-vdW-DF2 was off by 0.4 eV (56%). The tilts of 22 were off by 23° (109%), mostly too large. The thicknesses of 13 were off by 18%, and the densities of 18 by 19%, both mostly too small. The energies are unchecked. A second, harder search of 55 random layers found a packing over 0.1 eV lower for 3 of them, by up to 0.3 eV (16%). It moved their changes of work function, which depend strongly on the packing, by about 0.14 eV (12%) on average, and by up to 1.6 eV. Finer k-points moved 16 layers' energies by at most 0.02 eV (0.3% on average). The layer is a perfect crystal with at most three molecules in its cell, on a flat face. So small a cell can space the heads unevenly, which overstates a layer's crowding. A real layer has disordered chains, domains and pinholes, and may rebuild the face, as thiolates do on Cu, Ag and Au by binding adatoms. The search started from the stated form of the head, with acidic protons free to move, so another form may be lower. No barrier to forming the layer, or to its falling apart, was calculated. The energies leave out the entropy that a gas loses on binding, and any solvent, so they don't by themselves say which density forms. ", "face": {"name": "bare Ag(111)", "made": "The slab was cut from the bulk crystal, with 4 atomic layers. The lowest 2 are held at the bulk's places. It keeps the lattice constants of r²SCAN+rVV10, and was relaxed again in each layer's own cell."}, "molecule": {"formula": "C₈H₈O₂", "smiles": "OC(=O)Cc1ccccc1", "R": "benzyl"}, "equation": "R–COOH → RCOO* + ½ H₂", "notation": "* marks what is on the face, and a negative energy is downhill from the clean face and the gas. A tilt is from the face's normal, and the thickness runs from the clean face's highest atom to each molecule's highest, both other than H, and is averaged over the cell's molecules. The change of work function is that of the vacuum level over the face, against that under the slab.", "layers": [{"molecules_per_nm²": 4.63, "area_per_molecule_Å²": 21.6, "molecules_in_the_cell": 2, "k_points": "5×8", "energy_of_the_equation_per_molecule_eV": {"rev-vdW-DF2": -0.65, "r²SCAN+rVV10": -0.89, "optB88-vdW": -0.94, "BEEF-vdW": -0.31}, "energy_per_area_in_rev-vdW-DF2_eV_per_nm²": -3.0, "change_of_work_function_eV": {"rev-vdW-DF2": -0.2, "r²SCAN+rVV10": -0.12, "optB88-vdW": -0.16, "BEEF-vdW": 0.04}, "work_function_of_the_clean_slab_eV": {"rev-vdW-DF2": 4.78, "r²SCAN+rVV10": 4.53, "optB88-vdW": 4.79, "BEEF-vdW": 4.65}, "tilt_of_each_tail_degrees": [30, 30], "thickness_Å": 7.6, "each_molecule's_bonds_to_the_face_Å": ["O–Ag 2.28, O–Ag 2.33, O–Ag 2.45", "O–Ag 2.28, O–Ag 2.33, O–Ag 2.44"], "packings_relaxed_with_the_potential": 80, "DFT's_other_packings_above_it_eV_per_molecule": [0.0, 0.0]}, {"molecules_per_nm²": 3.97, "area_per_molecule_Å²": 25.2, "molecules_in_the_cell": 2, "k_points": "6×6", "energy_of_the_equation_per_molecule_eV": {"rev-vdW-DF2": -0.66, "r²SCAN+rVV10": -0.91, "optB88-vdW": -0.95, "BEEF-vdW": -0.24}, "energy_per_area_in_rev-vdW-DF2_eV_per_nm²": -2.6, "change_of_work_function_eV": {"rev-vdW-DF2": -0.12, "r²SCAN+rVV10": -0.05, "optB88-vdW": -0.11, "BEEF-vdW": 0.1}, "work_function_of_the_clean_slab_eV": {"rev-vdW-DF2": 4.78, "r²SCAN+rVV10": 4.53, "optB88-vdW": 4.8, "BEEF-vdW": 4.64}, "tilt_of_each_tail_degrees": [66, 66], "thickness_Å": 6.7, "each_molecule's_bonds_to_the_face_Å": ["O–Ag 2.25, O–Ag 2.41, O–Ag 2.43", "O–Ag 2.19, O–Ag 2.30"], "packings_relaxed_with_the_potential": 80, "DFT's_other_packings_above_it_eV_per_molecule": [0.02, 0.03]}, {"molecules_per_nm²": 3.47, "area_per_molecule_Å²": 28.8, "molecules_in_the_cell": 1, "k_points": "7×8", "energy_of_the_equation_per_molecule_eV": {"rev-vdW-DF2": -0.71, "r²SCAN+rVV10": -0.97, "optB88-vdW": -0.98, "BEEF-vdW": -0.41}, "energy_per_area_in_rev-vdW-DF2_eV_per_nm²": -2.5, "change_of_work_function_eV": {"rev-vdW-DF2": -0.26, "r²SCAN+rVV10": -0.21, "optB88-vdW": -0.2, "BEEF-vdW": -0.06}, "work_function_of_the_clean_slab_eV": {"rev-vdW-DF2": 4.81, "r²SCAN+rVV10": 4.57, "optB88-vdW": 4.82, "BEEF-vdW": 4.68}, "tilt_of_each_tail_degrees": [68], "thickness_Å": 6.5, "each_molecule's_bonds_to_the_face_Å": ["O–Ag 2.25, O–Ag 2.41, O–Ag 2.45"], "packings_relaxed_with_the_potential": 70, "DFT's_other_packings_above_it_eV_per_molecule": [0.04, 0.18]}], "between_the_densities": {"molecules_per_nm²_with_the_lowest_energy_per_molecule": {"rev-vdW-DF2": 3.47, "r²SCAN+rVV10": 3.47, "optB88-vdW": 3.47, "BEEF-vdW": 3.47}, "one_density_is_within_0.05_eV_of_the_lowest_in_every_method": true, "energy_of_each_added_molecule_eV": {"from 3.47 to 3.97 per nm²": {"rev-vdW-DF2": -0.3, "r²SCAN+rVV10": -0.5, "optB88-vdW": -0.7, "BEEF-vdW": 0.9}, "from 3.97 to 4.63 per nm²": {"rev-vdW-DF2": -0.6, "r²SCAN+rVV10": -0.8, "optB88-vdW": -0.9, "BEEF-vdW": -0.8}}, "note": "An added molecule's energy is a small difference between two layers, which magnifies their errors several times."}, "structure_of_one_layer": {"molecules_per_nm²": 4.63, "cell_Å": [[-8.648, 0.0, 0.0], [0.0, -4.993, 0.0], [0.0, 0.0, 36.0]], "atoms_Å": ["Ag -2.88 -3.33 1.00 held", "Ag -1.44 -4.16 3.35 held", "Ag 0.01 -5.01 5.71", "Ag -7.19 -0.92 8.09", "Ag 0.00 -3.33 1.00 held", "Ag -7.21 -4.16 3.35 held", "Ag -5.77 -5.02 5.74", "Ag -4.31 -0.84 8.03", "Ag -1.44 -0.83 1.00 held", "Ag 0.00 -1.66 3.35 held", "Ag -7.20 -2.52 5.74", "Ag -5.78 -3.42 8.09", "Ag -5.77 -3.33 1.00 held", "Ag -4.32 -4.16 3.35 held", "Ag -2.87 -4.99 5.73", "Ag -1.42 -0.86 8.07", "Ag -7.21 -0.83 1.00 held", "Ag -5.77 -1.66 3.35 held", "Ag -4.34 -2.52 5.71", "Ag -2.91 -3.35 8.07", "Ag -4.32 -0.83 1.00 held", "Ag -2.88 -1.66 3.35 held", "Ag -1.45 -2.49 5.73", "Ag -0.01 -3.33 8.03", "O -5.44 1.77 10.34", "C -4.55 2.61 10.66", "O -3.50 2.88 9.95", "C -4.72 3.41 11.94", "C -4.53 2.64 13.23", "C -3.66 1.54 13.32", "C -3.46 0.89 14.54", "C -4.11 1.35 15.69", "C -4.96 2.46 15.61", "C -5.17 3.08 14.39", "H -5.74 3.83 11.91", "H -4.01 4.25 11.91", "H -3.12 1.19 12.43", "H -2.79 0.03 14.60", "H -3.94 0.84 16.65", "H -5.47 2.83 16.50", "H -5.85 3.94 14.32", "O -9.48 0.40 9.95", "C -8.44 0.11 10.66", "O -7.55 -0.73 10.34", "C -8.26 0.91 11.94", "C -8.46 0.14 13.22", "C -9.32 -0.96 13.32", "C -9.51 -1.60 14.54", "C -8.87 -1.14 15.69", "C -8.02 -0.04 15.61", "C -7.81 0.59 14.38", "H -8.97 1.76 11.91", "H -7.25 1.34 11.90", "H -9.86 -1.31 12.43", "H -10.19 -2.46 14.60", "H -9.03 -1.65 16.65", "H -7.51 0.34 16.50", "H -7.13 1.44 14.32"]}, "run_times": ["rev-vdW-DF2 relaxation of a molecule in VASP, with the learned potential PET-MAD-S choosing the steps, 2 runs (18 atoms): 328 to 359 s each on 32 vCPUs (AMD EPYC).", "single points of a molecule in VASP, in rev-vdW-DF2, optB88-vdW, BEEF-vdW (18 atoms): 261 s on 32 vCPUs (Intel Xeon).", "single points of a molecule in VASP, in r²SCAN+rVV10 (18 atoms): 386 s on 32 vCPUs (AMD EPYC).", "rev-vdW-DF2 relaxation of a molecule in VASP, with the learned potential PET-MAD-S choosing the steps (2 atoms): 160 s on 8 vCPUs (AMD EPYC).", "single points of a molecule in VASP, in rev-vdW-DF2, optB88-vdW, BEEF-vdW (2 atoms): 206 s on 8 vCPUs (AMD EPYC).", "single points of a molecule in VASP, in r²SCAN+rVV10 (2 atoms): 183 s on 8 vCPUs (AMD EPYC).", "search over packings with the learned potential PET-MAD-S and D3, 2 runs (58 to 62 atoms): 395 to 430 s each on 32 vCPUs (AMD EPYC).", "rev-vdW-DF2 relaxation in VASP, with the learned potential PET-MAD-S choosing the steps, 6 runs (58 to 62 atoms): 802 to 1,754 s each on 32 vCPUs (AMD EPYC).", "rev-vdW-DF2 relaxation in VASP, with the learned potential PET-MAD-S choosing the steps, 11 runs (16 to 33 atoms): 395 to 1,319 s each on 16 vCPUs (AMD EPYC, Intel Xeon).", "single points in VASP, in rev-vdW-DF2, optB88-vdW, BEEF-vdW, 3 runs (58 to 62 atoms): 1,167 to 1,877 s each on 32 vCPUs (AMD EPYC).", "single points in VASP, in rev-vdW-DF2, optB88-vdW, BEEF-vdW, 7 runs (16 to 33 atoms): 820 to 2,401 s each on 16 vCPUs (AMD EPYC, Intel Xeon).", "single points in VASP, in r²SCAN+rVV10, 6 runs (16 to 62 atoms): 1,080 to 3,616 s each on 32 vCPUs (AMD EPYC, Intel Xeon).", "single points in VASP, in rev-vdW-DF2, with spin, 2 runs (58 to 62 atoms): 743 to 1,156 s each on 32 vCPUs (AMD EPYC).", "search over packings with the learned potential PET-MAD-S and D3 (33 atoms): 189 s on 16 vCPUs (AMD EPYC).", "single points in VASP, in rev-vdW-DF2, with spin (33 atoms): 473 s on 16 vCPUs (AMD EPYC)."]}